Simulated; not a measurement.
{"formula": "Gd6BiO12", "space_group": "R-3", "property": "magnetic ground state among collinear orders", "method": {"name": "r²SCAN", "program": "dft", "known_error": "On compounds whose moments are Gd's in our tests, it told rightly whether a magnet has a net moment or is an antiferromagnet in 74 of 88, and gave a net moment to 14 of the 68 antiferromagnets."}, "notes": ["The moments are spins alone, and a site's is that within a sphere whose radius is about 0.4 of its atom's shortest bond.", "A label such as O1 counts that element's sites, in the structure's order.", "The values with spin–orbit coupling rest on a further run, with no atom moved and the spins started along c. All the others leave it out.", "The polarisation is averaged over about 0.1 eV.", "Without a U, r²SCAN can turn an insulating oxide or halide with moments into a metal.", "r²SCAN can choose the wrong magnetic order in a metal."], "caution": "Some of these results are doubtful; see the notes after them.", "values": {"magnetic_order": "ferromagnetic", "kind_of_order_is_decided_in_this_method": true, "net_moment_μB_per_formula_unit": 41.0, "magnetisation_T": 1.74, "site_moments_μB": {"Gd": 6.82, "O1": -0.15}, "spin_polarisation_at_fermi_level_percent": 100, "whole_band_gap_of_the_insulating_spin_eV": 2.84, "with_spin_orbit": {"sizes_of_spin_moments_μB": {"Gd": 6.78}, "net_spin_moment_μB_per_formula_unit": 40.82}, "without_it_on_the_same_k_points": {"sizes_of_spin_moments_μB": {"Gd": 6.82}, "net_spin_moment_μB_per_formula_unit": 41.0}, "list_of_orders": [{"order": "parallel spins", "energy_meV_per_magnetic_atom": 0}, {"order": "spins opposed in 1/4 of the Gd–Gd pairs at 3.67 Å and half at 3.69 Å", "energy_meV_per_magnetic_atom": 6.6}, {"order": "spins opposed in half of the Gd–Gd pairs at 3.67 Å and all at 3.69 Å", "energy_meV_per_magnetic_atom": 15.2}, {"order": "spins opposed in 1/6 of the Gd–Gd pairs at 3.67 Å and 1/3 at 3.69 Å", "energy_meV_per_magnetic_atom": 15.5}, {"order": "spins opposed in all of the Gd–Gd pairs at 3.67 Å and none at 3.69 Å", "energy_meV_per_magnetic_atom": 28}]}, "structure": {"cell": {"a": 10.024, "c": 9.479}, "sites": [["Gd", "18f", 0.0464, 0.2571, 0.649], ["Bi", "3a", 0, 0, 0], ["O", "18f", 0.0348, 0.2225, 0.3997], ["O", "18f", 0.0418, 0.2, 0.8891]], "relaxed_in": "r²SCAN", "starting_structure": "a guess, made by putting other elements into another crystal's structure, and relaxing or resizing it with learned potentials"}, "ground_state": {"method": "r²SCAN", "program": "dft", "energy_above_hull_meV_per_atom": 4}, "notes_on_the_results": {"notes": ["By their coarse meshes of k-points, the list's energies can be several meV off.", "This is the lowest state found from ten collinear starts. The list's distances and energies, per Gd, are from rougher runs with fewer k-points, on the structure relaxed from parallel spins. With the two compared states relaxed and with the full k-points, the best other state lies 5.7 meV per Gd higher. The list leaves out further states, from +16.4 up.", "The ground state's Fermi level lies about 0.1 eV below a gap of about 2.1 eV, with 1 hole between them for every 19 atoms. It is a half-metal, with its gap in the minority spin."]}}